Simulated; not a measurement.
{"property": "nucleation of a metal on a surface: a small cluster, flat against heaped", "metal": "Ag", "atoms": 3, "substrate": "Pt(111)", "series": ["Ag clusters on Pt(111), by the number of atoms", "Clusters of 3 atoms on Pt(111), by the metal", "Clusters of 3 Ag atoms, by the substrate"], "slab": "The slab was cut from the bulk crystal, and its lowest 32 atoms are held. Its cell has 64 atoms.", "method": "Plane-wave PAW DFT, with a dipole correction, a 3×3 k-mesh and 0.15 eV of Gaussian smearing, from which the energies are extrapolated to none. r²SCAN+rVV10 (cutoff 570 eV) chose the structures. RPBE (420 eV) and PBEsol (420 eV) relaxed those again wherever they give a value, with no wider search. Each of these has its own lattice constant. In the DFT code each final energy had a search for lower electronic states with collinear spins, which doesn't try every magnetic order. There is no spin–orbit, zero-point or thermal term, and no vibrations were calculated. The free atom is in each method's lowest state, which needn't be the real atom's.", "search": "The learned potentials PET-MAD-S v1.6.0 and PET-OMat-S v1.0.0 (with D3) relaxed 200 random, grown and altered starts, and any that split or came within 4.3 Å of its periodic image was dropped. r²SCAN+rVV10 at 450 eV on a 2×2 k-mesh shifted off Γ began to relax 10 of their low structures, and went on with 6, of which 1 had the full settings. A potential also chose some of the relaxations' steps, but every structure here ends on DFT's own forces (at most 0.06 eV/Å, or 0.08 in the other relaxed methods).", "definitions": "A cluster is heaped if an atom sits on top of others, or stands over 1.2 Å above one and clearly further from the slab, so an upright one counts. Any other is called flat, and can be tilted, puckered or even three-dimensional. Either may be a saddle. One under which a bond of the slab has parted counts apart, as reacted. Reactions, alloying and defects weren't searched for. But for their difference, the energies are of the lower of flat and heaped, and a positive binding is a gain.", "known_errors": "This method missed our own marks against measurements. In r²SCAN+rVV10, dimers' binding on metals had a median error of 47% (0.09 eV; always guessing the measured median gives 34%), too strong in 6 of 14, with the right sign in 10 of 11 changes over 0.1 eV. Lone atoms' binding, nearly all on metals, had a median error of 26% (0.53 eV; always guessing the measured median gives 15%), too strong in 21 of 26, with the right sign in 48 of 62 changes over 0.1 eV. Whether the flat cluster of six is the lower gave the observed wetting in 50 of 59 pairs, and wrongly said 'wets' in 9 and 'does not wet' in 0, while guessing that metals alone are wetted gets 50. No nitride, silica or passivated face was among these. A search of twice the effort from another seed, on 25 random pairs of this sort, ended over 0.1 eV lower for 8 of 129 structures and as much higher for 1 (by at most 1.2 eV, or 11% of that one's binding against free atoms). It found 6 forms that the first hadn't, and missed 3. With a denser mesh (and a metal one layer thicker) or a wider sheet, the binding per atom of 12 clusters of four against free atoms moved by at most 0.09 eV (2%). Heaped less flat moved by at most 0.11 eV (10% of its mean size), but for one case whose new search missed the lowest heap, by 2.0 eV.", "doubts": ["Some of these results are doubtful; see the notes after them."], "energies_eV": {"binding per atom, against lone adatoms": {"r²SCAN+rVV10": 0.09, "RPBE": 0.01, "PBEsol": 0.12}, "binding of the last atom, against a lone adatom": {"r²SCAN+rVV10": 0.22, "RPBE": 0.06, "PBEsol": 0.27}, "energy per atom over the bulk metal": {"r²SCAN+rVV10": 0.02, "RPBE": -0.11, "PBEsol": 0.08}, "binding per atom, against free atoms": {"r²SCAN+rVV10": 3.15, "RPBE": 2.12, "PBEsol": 3.01}}, "agreement_on_the_sign": {"binding per atom, against lone adatoms": "too close to tell, as a value is within 0.04 eV of zero"}, "forms_not_found": {"heaped": "Of the heaped structures that r²SCAN+rVV10 followed, 2 became flat."}, "structures_in_r²SCAN+rVV10": {"surface_cell_ang": [[11.1, 0.0], [5.55, 9.62]], "flat": {"shape": "planar", "raised_atoms": 0, "distances_between_neighbours_ang": [2.83, 2.83, 2.83], "each_atom's_nearest_in_the_slab_ang": ["Pt 2.72, Pt 2.75, Pt 2.75", "Pt 2.72, Pt 2.75, Pt 2.75", "Pt 2.72, Pt 2.75, Pt 2.75"], "heights_over_the_clean_slab's_highest_atom_but_H_ang": [2.2, 2.2, 2.2], "largest_move_of_a_slab_atom_but_H_ang": 0.07, "bader_charge_e": 0.67, "atoms'_Hirshfeld_moments_muB": [0.0, 0.0, 0.0], "moment_of_the_cell_muB": 0.0, "work_function_eV": 4.59, "binding_within_the_cluster_lifted_off_and_frozen_eV": 2.67, "binding_of_that_frozen_cluster_to_the_slab_eV": 6.78, "distance_to_its_periodic_image_ang": 8.3, "atoms_from_its_middle_ang": ["Ag 1.41 -0.82 0.00", "Ag -1.41 -0.82 0.00", "Ag 0.00 1.63 0.00"], "nearest_slab_atoms_ang": ["Pt 0.00 3.27 -2.18", "Pt -2.83 -1.63 -2.18", "Pt 2.83 -1.64 -2.18", "Pt 1.44 0.83 -2.21", "Pt -1.44 0.83 -2.20", "Pt 0.00 -1.67 -2.20"]}}, "lone_adatom": {"binding_against_the_free_atom_eV": {"r²SCAN+rVV10": 3.06, "RPBE": 2.11, "PBEsol": 2.89}, "in_r²SCAN+rVV10": {"each_atom's_nearest_in_the_slab_ang": ["Pt 2.70, Pt 2.70, Pt 2.70"], "heights_over_the_clean_slab's_highest_atom_but_H_ang": [2.13], "largest_move_of_a_slab_atom_but_H_ang": 0.06, "bader_charge_e": 0.33, "atoms'_Hirshfeld_moments_muB": [0.0], "moment_of_the_cell_muB": 0.0, "work_function_eV": 5.09}}, "free_atom's_unpaired_electrons": {"r²SCAN+rVV10": 1.0, "RPBE": 1.0, "PBEsol": 1.0}, "bulk_metal_cohesive_energy_eV": {"r²SCAN+rVV10": 3.17, "RPBE": 2.02, "PBEsol": 3.09}, "clean_slab_in_r²SCAN+rVV10": {"work_function_eV": 5.83}, "other_runs": "Those of the lone adatom, the clean slab and the other references are in this pair's record of two atoms, and each smaller cluster's in its own.", "notes_on_the_results": {"doubts": ["The program questioned the state or energy of the lone adatom in r²SCAN+rVV10 (unconfirmed_nonmagnetic_state), the flat cluster of 2 in r²SCAN+rVV10 (unconfirmed_nonmagnetic_state), the flat cluster in r²SCAN+rVV10 (unconfirmed_nonmagnetic_state) and the clean slab in r²SCAN+rVV10 (unconfirmed_nonmagnetic_state)."]}, "run_times": ["search for a cluster's structures on the learned potential PET-MAD-S v1.6.0 (67 atoms): 291 s on 8 vCPUs (AMD EPYC).", "search for a cluster's structures on the learned potential PET-OMat-S v1.0.0 (67 atoms): 167 s on 8 vCPUs (AMD EPYC).", "r²SCAN+rVV10 points of a first look at a cluster (first steps chosen on PET-MAD-S v1.6.0, corrected to them), in the DFT code, 4 runs (67 atoms): 102 to 237 s each on 8 vCPUs (Intel Xeon).", "r²SCAN+rVV10 points of a first look at a cluster (first steps chosen on PET-OMat-S v1.0.0, corrected to them), in the DFT code, 6 runs (67 atoms): 91 to 260 s each on 8 vCPUs (AMD EPYC 9755, Intel Xeon).", "r²SCAN+rVV10 points that relax a cluster (first steps chosen on PET-OMat-S v1.0.0, corrected to them), in the DFT code, 4 runs (67 atoms): 55 to 498 s each on 8 vCPUs (AMD EPYC 9755, Intel Xeon).", "r²SCAN+rVV10 points that relax a cluster, with the search for lower states (first steps chosen on PET-MAD-S v1.6.0, corrected to them), in the DFT code (67 atoms): 2,111 s on 16 vCPUs (AMD EPYC).", "RPBE points that relax a cluster, with the search for lower states (first steps chosen on PET-MAD-S v1.6.0, corrected to them), in the DFT code (67 atoms): 315 s on 16 vCPUs (AMD EPYC).", "PBEsol points that relax a cluster, with the search for lower states (first steps chosen on PET-MAD-S v1.6.0, corrected to them), in the DFT code (67 atoms): 265 s on 16 vCPUs (AMD EPYC).", "r²SCAN+rVV10 single points of a cluster lifted off its slab, with the search for lower states, in the DFT code (3 atoms): 203 s on 8 vCPUs (Intel Xeon)."]}